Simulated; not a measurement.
{"formula": "Ba2Ag5BiS6", "space_group": "C2/m", "property": "band gap", "method": {"name": "HSE06, without phonons or spin–orbit coupling, but for the values that name the coupling", "program": "dft", "known_error": "In our tests on 56 compounds of Tl, Pb or Bi, HSE06 without spin–orbit coupling missed the measured gap by 0.5 eV on average, and was usually too wide."}, "notes": ["HSE06's band edges were sought on its k-mesh, at points where the ground state's bands lie at or near their edges, and where its own levels pointed to a narrower gap. So a place that symmetry doesn't fix is usually taken from those bands, and is only rough.", "The change that spin–orbit coupling makes to the gap is from HSE06 made self-consistent with it.", "In our tests on 16 gaps under 4 eV, HSE06 with the coupling was 0.2 eV narrower than measured on average, and it can be 1 eV narrower in an ionic crystal.", "Coordinates of k are in the reciprocal axes of the conventional cell."], "structure": {"cell": {"a": 13.857, "b": 4.235, "c": 11.358, "beta": 95.27}, "sites": [["Ag", "2a", 0, 0, 0], ["Ag", "4i", 0.018, 0, 0.2483], ["Ag", "4i", 0.3549, 0, 0.0381], ["Ba", "4i", 0.2535, 0, 0.7053], ["Bi", "2d", 0, 0.5, 0.5], ["S", "4i", 0.1305, 0, 0.4508], ["S", "4i", 0.1597, 0, 0.1002], ["S", "4i", 0.4131, 0, 0.2628]], "relaxed_in": "r²SCAN", "starting_structure": "a guess, made by putting other elements into another crystal's structure, and relaxing or resizing it with learned potentials"}, "values": {"band_gap_eV": 2.05, "gap_type": "indirect", "valence_top_at": "Γ", "conduction_bottom_at": "zone-boundary point k = (1, 0, 0)", "least_direct_gap_eV": 2.23, "least_direct_gap_at": "near k = (0.46, 0, 0.04)", "band_gap_with_spin_orbit_eV": 1.49, "least_direct_gap_with_spin_orbit_eV": 1.64}, "ground_state": {"method": "r²SCAN", "program": "dft", "energy_above_hull_meV_per_atom": 0, "band_gap_eV": 1.51, "band_gap_with_spin_orbit_eV": 0.98, "magnetic_order": "none"}, "run_times": {"this_property": ["HSE06 single point with band energies, 2 runs (14 atoms): 15 s (15 k-points, bands at 2 k-points) and 29 s (36 k-points, bands at 5 k-points) on 16 vCPUs (AMD EPYC).", "HSE06+SOC single point with band energies (14 atoms, 15 k-points, bands at 2 k-points): 66 s on 32 vCPUs (AMD EPYC).", "Together these used 47 vCPU-minutes."]}}